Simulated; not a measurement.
{"property": "segregation of a dopant, solute or vacancy to a planar fault", "host": "Nb", "host_structure": "bcc", "fault": "coherent twin boundary on (1 1 2)", "guest": "Hf on a site of Nb", "series": ["Guests on sites of Nb at the coherent twin boundary on (1 1 2) in bcc Nb"], "definition": "A segregation energy is that of the cell with the guest at a site, less that with it at the reference, 8.8 Å from the fault's middle. A negative one means that the fault binds the guest. The crystal is mirrored across the boundary. As the clean fault relaxed, its two sides moved 0.5 Å sideways from the ideal structure's.", "method": "r²SCAN, with plane waves and PAW, in a fixed periodic cell of 156 sites, in which the faults lie 18 Å apart and the guest 9.3 Å from its images. The learned potential PET-MAD, which knows no charge, relaxed 15 starts, with the guest or its neighbours pushed off each site. r²SCAN relaxed every atom, from each ideal site, keeping each start's symmetry, with each grain's centre held sideways. The plane waves faded out smoothly about a cutoff of 330 eV, with Gaussian smearing of 0.2 eV, and energies are taken to zero width. It was relaxed on 4×4×1 k-points, and its energy is on 7×6×2 (generalised). The DFT code's search for lower electronic states ran on each final structure, on the coarser mesh, and included magnetic ones. PBEsol and RPBE repeated the main sites as single points on r²SCAN's structures, at 300 and 300 eV. The structures were scaled by 0.991 for PBEsol and 1.008 for RPBE, which brings the pure host to that functional's own volume. There is no spin–orbit coupling, and no vibration or temperature. Neighbours are listed out to 3.49 Å, or to 1.22 times the nearest one's distance if that is more.", "known_errors": "These segregation energies haven't been checked against measurements. Wider or longer cells, or denser k-meshes, moved the energies of ten substitutional solutes in nonmagnetic elemental metals by 0.005 eV (5%) on average, and at most by 0.02. Larger cells weren't tried in compounds. A search with three times the starts and no symmetry changed one of 13 cases drawn at random, none of them an interstitial, by over 0.01 eV. That was Ni in TiN, by 0.06, which can leave its site in several directions. A metal's expansion is an estimate, corrected by the finer mesh's stress and a guessed stiffness, and can differ by 0.05 Å from its relaxed structure's.", "segregation_energy_on_the_site_nearest_the_fault's_middle_eV": {"r2SCAN": -0.121, "PBEsol": -0.136, "RPBE": -0.126}, "agreement": "The methods agree on the sign. They span 0.015, or 12% of their mean size.", "sites": [{"height_ang": -0.68, "segregation_energy_eV": {"r2SCAN": -0.121, "PBEsol": -0.136, "RPBE": -0.126}, "r2SCAN": {"without_the_guest": {"neighbours_ang": "1 Nb at 2.805, 2 Nb at 2.842, 2 Nb at 2.861, 1 Nb at 2.908, 4 Nb at 3.060, 1 Nb at 3.242, 2 Nb at 3.380", "bader_charge_e": 0.01}, "neighbours_ang": "1 Nb at 2.857, 2 Nb at 2.891, 1 Nb at 2.940, 1 Nb at 2.945, 1 Nb at 2.953, 2 Nb at 3.062, 2 Nb at 3.076, 1 Nb at 3.244, 2 Nb at 3.366", "move_off_the_site_ang": 0.02, "bader_charge_e": 0.73, "segregation_on_the_coarser_mesh_eV": -0.12}}, {"height_ang": -2.06, "segregation_energy_eV": {"r2SCAN": 0.008, "PBEsol": -0.003, "RPBE": 0.007}, "r2SCAN": {"without_the_guest": {"neighbours_ang": "1 Nb at 2.805, 1 Nb at 2.829, 4 Nb at 2.844, 2 Nb at 2.861, 1 Nb at 3.287, 2 Nb at 3.299, 2 Nb at 3.380", "bader_charge_e": -0.03}, "neighbours_ang": "1 Nb at 2.873, 2 Nb at 2.895, 3 Nb at 2.908, 1 Nb at 2.912, 1 Nb at 2.935, 1 Nb at 3.255, 2 Nb at 3.281, 2 Nb at 3.357", "move_off_the_site_ang": 0.04, "bader_charge_e": 0.69, "segregation_on_the_coarser_mesh_eV": 0.005}}, {"height_ang": -3.38, "segregation_energy_eV": {"r2SCAN": -0.001}, "r2SCAN": {"without_the_guest": {"neighbours_ang": "2 Nb at 2.846, 1 Nb at 2.851, 2 Nb at 2.861, 2 Nb at 2.866, 1 Nb at 2.908, 1 Nb at 3.242, 2 Nb at 3.289, 2 Nb at 3.299, 1 Nb at 3.320", "bader_charge_e": 0.02}, "neighbours_ang": "2 Nb at 2.899, 1 Nb at 2.906, 3 Nb at 2.923, 1 Nb at 2.934, 1 Nb at 2.973, 1 Nb at 3.226, 2 Nb at 3.263, 2 Nb at 3.278, 1 Nb at 3.308", "move_off_the_site_ang": 0.03, "bader_charge_e": 0.75, "segregation_on_the_coarser_mesh_eV": -0.001}}, {"height_ang": -7.44, "segregation_energy_eV": {"r2SCAN": -0.021}, "r2SCAN": {"without_the_guest": {"neighbours_ang": "5 Nb at 2.859, 3 Nb at 2.866, 1 Nb at 3.295, 4 Nb at 3.304, 1 Nb at 3.319", "bader_charge_e": 0.0}, "neighbours_ang": "5 Nb at 2.922, 2 Nb at 2.927, 1 Nb at 2.938, 2 Nb at 3.273, 1 Nb at 3.281, 2 Nb at 3.289, 1 Nb at 3.300", "move_off_the_site_ang": 0.01, "bader_charge_e": 0.74, "segregation_on_the_coarser_mesh_eV": -0.026}}, {"height_ang": -8.78, "role": "the reference", "stands_at_eV": 0.0, "r2SCAN": {"without_the_guest": {"neighbours_ang": "8 Nb at 2.861, 6 Nb at 3.305", "bader_charge_e": 0.0}, "neighbours_ang": "6 Nb at 2.919, 2 Nb at 2.934, 6 Nb at 3.284", "move_off_the_site_ang": 0.0, "bader_charge_e": 0.74}}], "relaxation_volume_at_the_reference_from_the_cell's_pressure_r2SCAN_ang3": 3.7, "clean_fault_r2SCAN": {"energy_mJ_per_m2": 239, "expansion_along_the_normal_ang": 0.03, "volume_for_each_site_ang3": 18.06}, "perfect_crystal_r2SCAN": {"space_group": "Im-3m (229)", "unstrained_cell_to_which_the_indices_refer": {"a_ang": 3.304, "b_ang": 3.304, "c_ang": 3.304, "alpha": 90.0, "beta": 90.0, "gamma": 90.0}, "bulk_modulus_at_fixed_shape_and_sites_GPa": 174}, "structures_r2SCAN": {"about": "The atoms are those nearest the guest, in Å from it, with z along the fault's normal.", "cell_ang": [[0.0, -9.344, 0.0], [8.583, 4.672, 0.0], [0.0, 0.0, 35.13]], "at_a_height_of_-0.68_ang": ["Hf 0.000 0.000 0.000", "Nb -0.602 0.000 2.793", "Nb 0.865 -2.366 -1.418", "Nb 0.865 2.366 -1.418", "Nb -2.940 0.000 -0.012", "Nb 2.945 0.000 0.008", "Nb -1.087 0.000 -2.745", "Nb 1.442 -2.339 1.352", "Nb 1.442 2.339 1.352", "Nb -1.446 2.336 1.382", "Nb -1.446 -2.336 1.382", "Nb 1.790 0.000 -2.705", "Nb -2.011 2.319 -1.382", "Nb -2.011 -2.319 -1.382", "Nb 2.279 0.000 2.738", "Nb -3.461 0.000 2.752", "Nb 3.709 -2.340 -1.397", "Nb 3.709 2.340 -1.397", "Nb 0.004 4.672 -0.017", "Nb -0.107 -2.337 -4.071", "Nb -0.107 2.337 -4.071", "Nb 0.354 -2.337 4.076", "Nb 0.354 2.337 4.076", "Nb -3.940 0.000 -2.721", "Nb 4.291 2.339 1.370"], "at_the_reference": ["Hf 0.000 0.000 0.000", "Nb 0.965 -2.385 -1.377", "Nb -0.965 2.385 1.377", "Nb 0.965 2.385 -1.377", "Nb -0.965 -2.385 1.377", "Nb 2.921 0.000 0.002", "Nb -2.921 0.000 -0.002", "Nb 0.978 0.000 2.766", "Nb -0.978 0.000 -2.766", "Nb 1.901 -2.315 1.344", "Nb -1.901 2.315 -1.344", "Nb 1.901 2.315 1.344", "Nb -1.901 -2.315 -1.344", "Nb 1.894 0.000 -2.685", "Nb -1.894 0.000 2.685", "Nb 0.000 4.672 0.000", "Nb -3.819 2.331 1.352", "Nb 3.819 -2.331 -1.352", "Nb -3.819 -2.331 1.352", "Nb 3.819 2.331 -1.352", "Nb 3.822 0.000 2.710", "Nb -3.822 0.000 -2.710", "Nb 0.004 -2.337 4.073", "Nb -0.004 -2.337 -4.073", "Nb 0.004 2.337 4.073", "Nb -0.004 2.337 -4.073"]}, "run_times": ["r²SCAN relaxation of the perfect crystal, in the DFT code (1 atoms): 10 s on 8 vCPUs (AMD EPYC).", "a search of a boundary's structures on the learned potential PET-MAD (26 atoms): 52 s on 16 vCPUs (AMD EPYC).", "r²SCAN relaxation of a fault, with single points of it and of the perfect crystal, in the DFT code (26 atoms): 2,596 s on 16 vCPUs (Intel Xeon).", "a search of a guest's sites and forms on the learned potential PET-MAD (156 atoms): 43 s on 16 vCPUs (AMD EPYC).", "r²SCAN runs of the wide cell without a guest, in the DFT code, 2 runs (156 atoms): 245 to 1,792 s each on 16 vCPUs (AMD EPYC 9755, Intel Xeon).", "r²SCAN relaxation and single point of a guest at one site, in the DFT code, 5 runs (156 atoms): 907 to 2,547 s each on 32 vCPUs (AMD EPYC, AMD EPYC 9755, Intel Xeon).", "PBEsol search for the perfect crystal's volume, in the DFT code (1 atoms): 4 s on 8 vCPUs (AMD EPYC).", "PBEsol single points on r²SCAN's structures, in the DFT code, 3 runs (156 atoms): 843 to 1,408 s each on 16 vCPUs (AMD EPYC 9755, Intel Xeon).", "RPBE search for the perfect crystal's volume, in the DFT code (1 atoms): 4 s on 8 vCPUs (AMD EPYC).", "RPBE single points on r²SCAN's structures, in the DFT code, 3 runs (156 atoms): 904 to 1,200 s each on 16 vCPUs (Intel Xeon, Intel Xeon 6975P-C)."]}